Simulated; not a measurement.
{"series": "Adsorption of the compounds M(NMe2)4 on hydroxylated bixbyite In₂O₃(111), with 3.4 bridging OH per nm²", "what_changes": "the central atom M", "about": "These values are gathered from the members' own records, and the series may have further members that aren't given here. A pair of members is compared in the methods that have both. The methods disagree on it if two put it in opposite orders, each by more than any stated margin, and it's otherwise too close to tell if one is within that margin. Signs are counted likewise. A percentage is null where the mean size is within the margin. Agreement between methods doesn't show that they're right.", "quantities": [{"quantity": "adsorption energy, in eV", "methods_and_checks": ["Plane-wave PAW DFT, with one adsorbate in a periodic slab's cell. A learned potential proposed the poses, r²SCAN+rVV10 relaxed the best, and the other functionals took its lowest structure, which they relaxed again on metals and left as it was elsewhere, so another form may be lower in them. Each value is for the lowest structure found in which the adsorbate stays whole, counted from the clean slab and the free adsorbate, and is negative for binding. A member that reacted in every start, or in effect in its lowest structure, is missing. Reactions weren't searched for and no barrier was calculated, so a member with no remark on a lower product may be only metastable too. Members can also differ in their cell, as each one's coverage shows, and unlike surfaces in their slab's thickness and in how fully they're ended."], "members": [{"member": "Ti(NMe2)4", "note": "0.6 per nm²; Ti bonded to the surface's O at 2.01 Å, with 1 In–O bond of the slab opened; its class is unchecked against measurements", "r²SCAN+rVV10": -1.81, "rev-vdW-DF2": -1.16, "RPBE-D3": -1.2, "HSE06-D3": -1.77, "ωB97M-V": -1.86}, {"member": "Zr(NMe2)4", "note": "0.6 per nm²; Zr bonded to the surface's O at 2.27 Å, with 1 In–O bond of the slab opened; the search also met a lower product of a reaction, at -2.89 eV in r²SCAN+rVV10; its class is unchecked against measurements", "r²SCAN+rVV10": -2.3, "rev-vdW-DF2": -1.62, "RPBE-D3": -1.41, "HSE06-D3": -2.27, "ωB97M-V": -2.46}, {"member": "Sn(NMe2)4", "note": "0.6 per nm²; Sn bonded to the surface's O at 2.20 Å, with 1 In–O bond of the slab opened; its class is unchecked against measurements", "r²SCAN+rVV10": -2.25, "rev-vdW-DF2": -1.6, "RPBE-D3": -1.5, "HSE06-D3": -2.13, "ωB97M-V": -2.25}, {"member": "Hf(NMe2)4", "note": "0.6 per nm²; Hf bonded to the surface's O at 2.21 Å, with 2 In–O bonds of the slab opened; the search also met a lower product of a reaction, at -2.71 eV in r²SCAN+rVV10; its class is unchecked against measurements", "r²SCAN+rVV10": -2.36, "rev-vdW-DF2": -1.6, "RPBE-D3": -1.48, "HSE06-D3": -2.31, "ωB97M-V": -2.58}], "agreement": {"margin": 0.05, "all methods": {"on_each_member's_sign": {"agree": 4, "disagree": 0}, "on_each_pair's_order": {"agree": 3, "disagree": 1, "too_close_to_tell": 2}}, "rev-vdW-DF2 against r²SCAN+rVV10": {"on_each_member's_sign": {"agree": 4, "disagree": 0}, "on_each_pair's_order": {"agree": 3, "disagree": 0, "too_close_to_tell": 3}, "mean_difference": 0.685, "mean_absolute_difference_as_percent_of_the_mean_size": 31.4, "mean_absolute_difference_in_changes_between_members_as_percent_of_their_mean_size": 21.2}, "RPBE-D3 against r²SCAN+rVV10": {"on_each_member's_sign": {"agree": 4, "disagree": 0}, "on_each_pair's_order": {"agree": 4, "disagree": 0, "too_close_to_tell": 2}, "mean_difference": 0.782, "mean_absolute_difference_as_percent_of_the_mean_size": 35.9, "mean_absolute_difference_in_changes_between_members_as_percent_of_their_mean_size": 57.1}, "HSE06-D3 against r²SCAN+rVV10": {"on_each_member's_sign": {"agree": 4, "disagree": 0}, "on_each_pair's_order": {"agree": 4, "disagree": 0, "too_close_to_tell": 2}, "mean_difference": 0.06, "mean_absolute_difference_as_percent_of_the_mean_size": 2.8, "mean_absolute_difference_in_changes_between_members_as_percent_of_their_mean_size": 16.5}, "ωB97M-V against r²SCAN+rVV10": {"on_each_member's_sign": {"agree": 4, "disagree": 0}, "on_each_pair's_order": {"agree": 5, "disagree": 0, "too_close_to_tell": 1}, "mean_difference": -0.108, "mean_absolute_difference_as_percent_of_the_mean_size": 4.9, "mean_absolute_difference_in_changes_between_members_as_percent_of_their_mean_size": 45.3}}}]}